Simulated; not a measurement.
{"material": "perovskite NaNbO₃, stress-free", "wanted": "its energy against competing phases", "series": ["perovskite NaMO₃, stress-free: M changes", "perovskite ANbO₃, stress-free: A changes"], "method": "Plane-wave PAW DFT in VASP 6.6.1 (a patched build, r10), at 0 K and without spin, in a neutral periodic cell, Na₄Nb₄O₁₂. It has a cutoff of 600 eV, mostly the GW potentials, a correction for Pulay stress, and 16 k-points, moved a quarter of a step off Γ. The learned potential PET-MAD searched for distortions from 34 shaken starts, and PBEsol relaxed its lowest 3 minima and went on from the lowest. Each functional relaxed the atoms and the lattice itself, and went on downhill wherever a vibration at Γ was unstable, alone or with a strain, whose stiffness was taken from the learned potential. So only distortions with this cell's period were tried. Each other phase has its own search and relaxations, in a cell and on a k-mesh of its own. The ilmenite-type, 4H hexagonal and defect-pyrochlore cells had no test of their vibrations in DFT. HSE06's energies are for the r²SCAN+rVV10 structures, as PBEsol's on a fine k-mesh plus the hybrid's change from it on a coarse one.", "definitions": "A formula unit is that of the undoped host, NaNbO₃, with its share of any added or missing atoms. Energies have no zero-point or thermal part, and no surfaces. A cell's framework is the bonds of the cations on Nb's sites, up to 1.3 times each one's mean length. The cell counts as its phase while it keeps most of the ideal framework's bonds, gains few others, and keeps roughly its shape, so it may be tilted, distorted, or rebuilt around a dopant. Coordinations are Hoppe's effective ones.", "known_errors": ["These energies have no check against measurements for such oxides.", "In four cases, finer k-meshes moved these energies by up to 1.5 meV per formula unit (6% of that difference), and HSE06's by up to 4 meV (1% of that one).", "The learned potential slightly favours polar forms. Of the first 135 cells that were searched again from another seed, two ended lower, by 1 and 4 meV per formula unit. "], "doubts": ["Some of these results are doubtful; see the notes after them."], "the ilmenite-type phase's energy over the perovskite one's, in meV per formula unit": {"r²SCAN+rVV10": 44.8, "PBEsol": -4.2, "LDA": 69.6, "HSE06": -50.2, "methods_agree_on_the_sign": "no"}, "the 4H hexagonal phase's energy over the perovskite one's, in meV per formula unit": {"r²SCAN+rVV10": 597.7, "PBEsol": 492.6, "LDA": 592.2, "HSE06": 467.0, "methods_agree_on_the_sign": "yes"}, "the defect-pyrochlore phase's energy over the perovskite one's, in meV per formula unit": {"r²SCAN+rVV10": 684.4, "PBEsol": 531.4, "LDA": 641.9, "HSE06": 478.2, "methods_agree_on_the_sign": "yes"}, "each_phase_in_r²SCAN+rVV10": {"perovskite": {"space_group": "Cc", "a_b_c_A": [3.897, 3.897, 3.894], "volume_per_formula_unit_A3": 59.13, "mean_bond_A_and_coordination": {"Na": [2.442, 6.3], "Nb": [1.959, 5.4]}, "framework's_bonds": {"ideal": 24, "lost": 0, "new": 0}, "largest_shift_from_an_ideal_site_A": 0.4, "HSE06_gap_eV": 4.3}, "ilmenite-type": {"space_group": "R-3", "a_b_c_A": [5.328, 5.328, 15.36], "volume_per_formula_unit_A3": 62.93, "mean_bond_A_and_coordination": {"Na": [2.371, 5.9], "Nb": [1.962, 5.3]}, "framework's_bonds": {"ideal": 12, "lost": 0, "new": 0}, "largest_shift_from_an_ideal_site_A": 0.06, "HSE06_gap_eV": 5.68}, "4H hexagonal": {"space_group": "Cc", "a_b_c_A": [5.634, 5.634, 9.703], "volume_per_formula_unit_A3": 65.66, "mean_bond_A_and_coordination": {"Na": [2.37, 5.1], "Nb": [1.944, 5.0]}, "framework's_bonds": {"ideal": 24, "lost": 2, "new": 0}, "largest_shift_from_an_ideal_site_A": 1.16, "HSE06_gap_eV": 4.33}, "defect-pyrochlore": {"space_group": "Fd-3m", "a_b_c_A": [10.379, 10.379, 10.379], "volume_per_formula_unit_A3": 69.87, "mean_bond_A_and_coordination": {"Na": [2.615, 6.0], "Nb": [1.975, 6.0]}, "framework's_bonds": {"ideal": 24, "lost": 0, "new": 0}, "largest_shift_from_an_ideal_site_A": 0.06, "HSE06_gap_eV": 4.14}}, "notes_on_the_results": {"doubts": ["The functionals end in different forms of the 4H hexagonal cell, whose framework's bonds number 22 in r²SCAN+rVV10, 24 in PBEsol and 24 in the LDA.", "From some starts the learned potential relaxed the defect-pyrochlore cell into another structure, which it put about 127 meV per formula unit lower, so that cell is probably only metastable."]}, "run_times": ["a search with the learned potential PET-MAD, 4 runs (10 to 20 atoms): 28 to 112 s each on 16 vCPUs (AMD EPYC, Intel Xeon).", "PBEsol relaxation in VASP, 10 runs (10 to 20 atoms): 38 to 296 s each on 16 vCPUs (AMD EPYC, Intel Xeon).", "PBEsol forces on displaced atoms in VASP, 2 runs (20 atoms): 785 to 839 s each on 16 vCPUs (AMD EPYC).", "r²SCAN+rVV10 relaxation in VASP, 6 runs (10 to 20 atoms): 492 to 1,341 s each on 16 vCPUs (AMD EPYC, Intel Xeon).", "PBEsol permittivity and Born charges by perturbation theory in VASP, 2 runs (20 atoms): 672 to 715 s each on 16 vCPUs (AMD EPYC).", "r²SCAN+rVV10 forces on displaced atoms in VASP, 4 runs (20 atoms): 474 to 722 s each on 16 vCPUs (AMD EPYC).", "r²SCAN+rVV10 forces on a crystal that slides across the grid in VASP, 2 runs (20 atoms): 368 to 510 s each on 16 vCPUs (Intel Xeon).", "LDA relaxation in VASP, 4 runs (10 to 20 atoms): 52 to 279 s each on 16 vCPUs (AMD EPYC).", "LDA forces on displaced atoms in VASP (20 atoms): 485 s on 16 vCPUs (AMD EPYC).", "r²SCAN+rVV10 relaxation under constant forces in VASP, 2 runs (20 atoms): 959 to 982 s each on 16 vCPUs (AMD EPYC).", "r²SCAN+rVV10 levels on a fine mesh in VASP (20 atoms): 247 s on 16 vCPUs (Intel Xeon).", "PBEsol relaxation under constant forces in VASP, 2 runs (20 atoms): 206 s each on 16 vCPUs (AMD EPYC, Intel Xeon).", "PBEsol levels on a fine mesh in VASP, 5 runs (10 to 20 atoms): 82 to 192 s each on 16 vCPUs (AMD EPYC).", "LDA permittivity and Born charges by perturbation theory in VASP (20 atoms): 535 s on 16 vCPUs (AMD EPYC).", "LDA relaxation under constant forces in VASP, 2 runs (20 atoms): 134 to 190 s each on 16 vCPUs (AMD EPYC).", "LDA levels on a fine mesh in VASP (20 atoms): 139 s on 16 vCPUs (AMD EPYC).", "HSE06 single point in VASP, 4 runs (10 to 20 atoms): 325 to 748 s each on 32 vCPUs (AMD EPYC).", "dielectric-dependent hybrid single point in VASP (20 atoms): 238 s on 32 vCPUs (AMD EPYC).", "a relaxation with the learned potential PET-MAD (20 atoms): 31 s on 8 vCPUs (AMD EPYC)."]}